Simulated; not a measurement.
{"formula": "Sc2Pd3In5", "space_group": "Cmc2_1", "property": "orbital make-up of the electronic states", "method": {"name": "r²SCAN, with Löwdin's projections of the states", "program": "our DFT code", "known_error": "In our tests on 61 crystals, our DFT code and VASP agreed within 0.05 eV on a centre and 1 point on a share nine times in ten, but another choice of orbitals often changes a share by 10 to 60% of itself, and typically moves a centre by 0.1 eV, or by 0.3 for an early metal's d and 0.7 for a metal's p."}, "notes": ["Our DFT code projects the states on free atoms' orbitals, made orthogonal by Löwdin's method, and our own script averages over energy, so counts and shares are approximate.", "A shell's centre is the mean energy of the middle 80% of its filled states, over all its element's atoms, and its marks are the means around their 10% and 90% points. Its count includes its share of the bonds, so a formally empty shell has one too.", "Energies are from the Fermi level, and states are counted down to −12 eV, or −17 for Sc 3d, In 5s and In 5p. A shell may have gaps between its marks, so its centre is a mean and needn't be a level. Weight in a distant band can pull a mark far out, and the centre too.", "Densities of states are of both spins, and are converged to about 5%, except beside narrow peaks and in dips. Those at the Fermi level are averaged over about 0.1 eV, so beside a steep edge they take in its tail.", "The rest of the states lies in shells that aren't named, such as most elements' outer s, or in no orbital, as between the atoms. Most metals' empty p shells aren't projected on, so their neighbours' counts and shares take in part of that weight.", "The d shell of Sc is wide enough to take in part of the neighbours' states, so its weight in the filled states and at the Fermi level can be too high.", "These states are calculated without spin–orbit coupling, which would split In 5p."], "values": {"filled_shells": {"Sc 3d": {"electrons_per_atom": 1.7, "centre_eV": -1.74, "lower_mark_eV": -5.1, "upper_mark_eV": -0.2}, "Pd 4d": {"electrons_per_atom": 9.3, "centre_eV": -3.44, "lower_mark_eV": -4.6, "upper_mark_eV": -2.3}, "In 5s": {"electrons_per_atom": 1.1, "centre_eV": -5.91, "lower_mark_eV": -8.4, "upper_mark_eV": -1.6}, "In 5p": {"electrons_per_atom": 2.2, "centre_eV": -3.05, "lower_mark_eV": -6.9, "upper_mark_eV": -0.5}}, "states_at_the_fermi_level_per_eV_per_atom": 0.49, "mean_states_per_eV_per_atom_in_ranges_from_the_fermi_level": {"−1.5 to 0 eV": 0.5, "−0.3 to 0 eV": 0.53, "0 to 0.3 eV": 0.47, "0 to 1.5 eV": 0.59}, "shares_at_the_fermi_level_percent": {"In 5p": 39, "Sc 3d": 38, "Pd 4d": 11, "In 5s": 6, "the rest": 6}, "states_at_the_fermi_level_per_eV_per_atom_of_its_element": {"Sc 3d": 0.93, "Pd 4d": 0.18, "In 5s": 0.057, "In 5p": 0.38}}, "structure": {"cell": {"a": 4.402, "b": 26.256, "c": 7.057}, "sites": [["Sc", "4a", 0, 0.0227, 0], ["Sc", "4a", 0, 0.3231, 0.114], ["Pd", "4a", 0, 0.1104, 0.7664], ["Pd", "4a", 0, 0.2746, 0.6196], ["Pd", "4a", 0, 0.4574, 0.7721], ["In", "4a", 0, 0.0958, 0.3782], ["In", "4a", 0, 0.2067, 0.9049], ["In", "4a", 0, 0.2063, 0.3311], ["In", "4a", 0, 0.3778, 0.5271], ["In", "4a", 0, 0.4462, 0.1641]], "relaxed_in": "r²SCAN", "starting_structure": "a guess, made by putting other elements into a known structure and scaling its cell"}, "ground_state": {"method": "r²SCAN", "program": "our DFT code", "energy_above_hull_meV_per_atom": 60, "magnetic_order": "none"}, "notes_on_the_results": {"notes": ["Within 1.5 eV of the Fermi level the density of states, per eV and atom and averaged over about 0.1 eV, is highest (1.01) at +1.25 eV. Within 1.5 eV of the Fermi level it is lowest (0.39) at +0.35 eV."]}, "run_times": {"this_property": ["Our DFT code, r²SCAN single point with density of states (20 atoms, 320 k-points, 2,250-point k-mesh for the density of states): 8.4 min on 16 vCPUs (Intel Xeon)."]}}